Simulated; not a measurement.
{"formula": "Sc6Ru5Pt", "space_group": "Immm", "property": "electric field gradients and quadrupole couplings", "method": {"name": "r²SCAN", "program": "dft", "known_error": "In our tests on 74 crystals, 83 quadrupole couplings of various elements lay typically 10% from the measured ones, and within 25% four times in five, though small ones can be far off."}, "notes": ["Spin–orbit coupling is left out, which can move the gradients at and beside Pt. In our tests it moved some heavy elements' by next to nothing, and Bi's in Bi₂Se₃ by over half."], "caution": "Some of these results are doubtful; see the notes after them.", "values": {"sites": null}, "structure": {"cell": {"a": 4.532, "b": 6.413, "c": 13.566}, "sites": [["Sc", "4g", 0, 0.2429, 0], ["Sc", "8l", 0, 0.2536, 0.3308], ["Ru", "2b", 0, 0.5, 0.5], ["Ru", "4i", 0, 0, 0.1669], ["Ru", "4j", 0.5, 0, 0.3351], ["Pt", "2c", 0.5, 0.5, 0]], "relaxed_in": "r²SCAN", "starting_structure": "a guess, made by putting other elements into a known structure and scaling its cell"}, "ground_state": {"method": "r²SCAN", "program": "dft", "energy_above_hull_meV_per_atom": 0, "magnetic_order": "none"}, "notes_on_the_results": {"notes": ["The gradients are for atoms at rest. Vzz is the tensor's principal value of largest size, in 10²¹ V/m², and η its asymmetry. A site's number counts its element's sites in the structure's order. None is given as a value, since a gradient at Pt didn't settle.", "The gradient at Pt didn't settle, since its Vzz of about −1.05 changes by 0.55 on a coarser mesh of k-points.", "Vzz at other sites: Sc1 −0.15, Sc2 −0.08, Ru1 +4.69, Ru2 −0.32, Ru3 −2.29. Vzz at Sc is unsure, since it changes much with the k-points.", "At another element's site that isn't called unsure, a coarser mesh of k-points may change the gradient by up to a quarter, or by 0.04 × 10²¹ V/m² where it is small."]}, "run_times": {"this_property": ["r²SCAN single point with electric field gradients, 2 runs (12 atoms, 800 eV cutoff): 27 s (480 k-points) and 62 s (960 k-points) on 16 vCPUs (Intel Xeon)."]}}